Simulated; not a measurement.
{"formula": "Ti3TaMn8", "space_group": "P3m1", "property": "magnetic ground state among collinear orders", "method": {"name": "r²SCAN", "program": "dft", "known_error": "On metals of V to Ni other than oxides and halides in our tests, it told rightly whether a magnet has a net moment or is an antiferromagnet in 82 of 96, made strong magnets' net moments 14% too large on average, and gave moments to 13 of 22 that have no magnetic order. Its competing phases and elements may have used any of our builds. Put on one zero, their energies agreed within 0.13 meV per atom in nine of ten, but about one magnetic run in fifty ended in another state."}, "notes": ["The moments are spins alone, and a site's is that within a sphere whose radius is about 0.4 of its atom's shortest bond.", "A label such as Ti1 counts that element's sites, in the structure's order.", "The values with spin–orbit coupling rest on a further run, with no atom moved and the spins started along c. All the others leave it out.", "Plain r²SCAN's moments in the antiferromagnetic metals that we tested were about right where the measured ones are large, but 1 to 2 μB too high where those are about 2 μB or less. Plain r²SCAN also gives moments, small or large, to many metals that have no magnetic order."], "caution": "Some of these results are doubtful; see the notes after them.", "structure": {"cell": {"a": 4.985, "c": 7.923}, "sites": [["Ti", "1a", 0, 0, 0], ["Ti", "1a", 0, 0, 0.3601], ["Ti", "1b", "1/3", "2/3", 0.497], ["Ta", "1b", "1/3", "2/3", 0.8593], ["Mn", "1c", "2/3", "1/3", 0.4296], ["Mn", "1c", "2/3", "1/3", 0.9298], ["Mn", "3d", 0.4948, 0.5052, 0.1795], ["Mn", "3d", 0.8385, 0.1615, 0.6793]], "relaxed_in": "r²SCAN", "starting_structure": "a guess, made by putting other elements into another crystal's structure, and relaxing or resizing it with learned potentials"}, "values": {"magnetic_order": "antiferromagnetic", "kind_of_order_is_decided_in_this_method": true, "net_moment_μB_per_formula_unit": 0.0, "site_moments_μB": {"Ti1": [0.37, -0.37], "Ti2": [0.52, -0.52], "Ti3": [0.43, -0.43], "Ta": [0.27, -0.27], "Mn1": [2.8, -2.8], "Mn2": [2.72, -2.72], "Mn3": [2.87, -2.87, 2.79, -2.79], "Mn4": [2.85, -2.85, 2.78, -2.78]}, "with_spin_orbit": {"sizes_of_spin_moments_μB": {"Ti": {"from": 0.37, "to": 0.52}, "Ta": 0.26, "Mn": {"from": 2.71, "to": 2.87}}}, "without_it_on_the_same_k_points": {"sizes_of_spin_moments_μB": {"Ti": {"from": 0.37, "to": 0.52}, "Ta": 0.27, "Mn": {"from": 2.72, "to": 2.87}}}, "list_of_orders": [{"order": "the ground state's order (spins opposed in 2/3 of the Mn3–Mn3 pairs at 2.40 Å, all of the Mn2–Mn3 pairs at 2.49 Å and 2/3 of the Mn3–Ti1 pairs at 2.88 Å)", "energy_meV_per_magnetic_atom": -175}, {"order": "spins opposed in 2/3 of the Mn3–Mn3 pairs at 2.40 Å, 1/3 of the Mn2–Mn3 pairs at 2.49 Å and 2/3 of the Mn3–Ti1 pairs at 2.88 Å (0.8 μB on Ti)", "energy_meV_per_magnetic_atom": -130}, {"order": "spins opposed in 2/3 of the Mn3–Mn3 pairs at 2.40 Å and 2/3 of the Mn2–Mn3 pairs at 2.49 Å (0.3 to 0.7 μB on only 2/3 of the Ti)", "energy_meV_per_magnetic_atom": -124}, {"order": "Mn opposed to Ti (spins opposed in none of the Mn3–Mn3 pairs at 2.40 Å, none of the Mn2–Mn3 pairs at 2.49 Å and all of the Mn3–Ti1 pairs at 2.88 Å) (1.3 μB on Ti)", "energy_meV_per_magnetic_atom": 0}]}, "ground_state": {"method": "r²SCAN", "program": "dft", "energy_above_hull_meV_per_atom": 0}, "notes_on_the_results": {"notes": ["By their coarse meshes of k-points, the list's energies can be several meV off.", "Spins are opposed in 2/3 of the Mn3–Mn3 pairs at 2.41 Å and in 2/3 of the Mn4–Mn4 pairs at 2.42 Å.", "This is the lowest state found from 69 collinear starts. The list's distances and energies, per Mn, are from rougher runs with fewer k-points, on one structure close to the final one. With the two compared states relaxed and with the full k-points, this state lies 53 meV per Mn below the state that parallel spins led to. Some spins of a parallel start turned over by themselves, so there is no relaxed parallel state to compare with. The list leaves out further states, from −123 up.", "By our own fit to the orders' energies, the couplings compete. So a non-collinear order, which this search leaves out, is likely to be lower.", "In its magnetic order, a distortion strains the crystal by up to 1.5% and shifts atoms by up to 0.09 Å, which is averaged out in the structure that is given."]}}